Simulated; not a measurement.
{"reaction": "VOCl3 + HI → VOCl2I + HCl", "what": "Protolysis in the gas: the I of HI takes the place of Cl on V, and that leaves with its H.", "about": "One reaction of two uncharged molecules in the gas. The first is a precursor for atomic layer or chemical vapour deposition, a fragment of one or the product of its earlier exchanges, and the other a co-reactant, etchant, by-product or radical that it may meet. Such reactions run where doses overlap, and are only analogues of those on a surface. The reaction was listed by rule, so the same pair may react faster in another way, and its molecules may never have been made. Each is taken as a monomer, though some, such as BH3 and many of Al's, dimerise. Formulas show which atoms are joined, and no multiple bonds.", "method": {"program": "PySCF 2.15.1, in Gaussian basis sets with density fitting. Elements beyond Kr have scalar-relativistic core potentials, and lighter ones no relativity.", "search": "The learned potential OrbMol-v2 searched each molecule's shapes, conformers and spins. It sought the path from random guesses with the bonds half made, and by drawing the free molecules together, and followed each saddle down on both sides. Isomers of one complex are taken to interconvert freely.", "structures": "The lowest few forms of each molecule and the lowest path's saddles were relaxed in ωB97X-D3(BJ), in def2-TZVP with def2-SVP on C and H. So were that path's intermediates, and the reactants' complex and the deepest one where the potential binds them by over 34 kJ/mol, in one whole spin. That functional also gave the harmonic vibrations (by finite differences), the dipoles, the Mayer bond orders and the Hirshfeld charges, whose free atoms are spherical, spin-restricted Hartree–Fock ones.", "energies": "Single points on those structures in def2-TZVPD, with no counterpoise correction. ωB97M-V is the main method, and each molecule has the spin that is lowest in it. Open shells are unrestricted, and so is a singlet saddle, pair's complex or molecule with a partly filled d shell, where ωB97X-D3(BJ) finds that lower. Those states were tested for stability only in that functional, from which the others start. The d⁰ molecules of Cr, Ru and Os were tested too, unless a doubt says otherwise, but are taken as open shells only where all four functionals prefer that by 8 kJ/mol or more, since exact exchange favours it. Other singlet molecules are restricted and untested. r²SCAN has no exact exchange, and usually puts barriers too low. Spin–orbit coupling is left out, but for the levels of free O, OH and halogen atoms, which are from separate first-order PBE0 runs in our DFT code.", "CCSD(T)": "On restricted Hartree–Fock orbitals with a frozen core, in def2-TZVPP, plus MP2's change on going to def2-QZVPP. It isn't extrapolated to a complete basis. Transition metals' outer s and p shells, and the d shells of Ga to Br and In to I, are correlated in these valence bases with no counterpoise correction, which overbinds their saddles and complexes (by up to 26 kJ/mol, or 39%, in a few tests in MP2).", "thermal_terms": "Ideal gases at 1 bar, of rigid rotors with unscaled harmonic vibrations, each in one conformer. The entropy of modes under about 100 cm⁻¹ is damped by Grimme's formula. All the methods share these terms.", "rates": "Transition-state theory from the free reactants over each saddle, with Eckart's tunnelling. That is in series with their meeting, as hard spheres 5 Å across, and with the products' parting, by detailed balance with such a meeting (or for a single product, with its falling apart at kT/h). They're forward rates, in the limit of high pressure, with any complex in a steady state. An error of 10 kJ/mol changes one eightfold at 300 °C. The shared entropies' error can be tenfold too, and isn't in the spread."}, "known_errors": ["Against measurements on small molecules, ωB97M-V missed three of our five marks. Its reaction enthalpies are off by 7 kJ/mol on average (8%) in 27 cases with no transition metal, which passed, and by 20 (24%) in 14 with one, which missed. Its 16 rates of abstraction are off threefold on average, which passed. Its 12 other rates are off twentyfold, and their changes between like cases by 106%, which missed. The worst are its only two of transition metals: Ti(NMe2)4 with NH3 is ten million times too slow, for no known reason, and Fe(CO)4 with H2, which changes spin, 20,000 times too fast. Its 20 activation energies are off by 7 kJ/mol (42%), which missed. In that order CCSD(T), which lacks that Ti case, is off by 6%, 16%, elevenfold, eightfold and 21%. Four more cases have no calculated rate. Nearly all the rates are of silanes and germanes, and none is of Mo, W, Ru, Rh or Ir, nor of an exchange between centres, a silylation, an addition to an oxo or a transfer of O.", "In 47 random cases with a rate, most of them small, a separate search from other random starts gave one over ten times higher in 1 (2%), by 300,000 times, and over ten times lower in 2.", "DFT refines only the potential's lowest saddle for a stage, unless that fails. "], "molecules": {"VOCl3": {"spin": "singlet", "reacting_bonds": ["V–Cl 2.12 Å, order 1.12"], "charges_e": ["V +0.45"], "dipole_D": 0.34, "symmetry_number": 3}, "HI": {"spin": "singlet", "reacting_bonds": ["H–I 1.61 Å, order 0.99"], "dipole_D": 0.51, "symmetry_number": 1}, "VOCl2I": {"spin": "singlet", "reacting_bonds": ["V–I 2.47 Å, order 1.25"], "charges_e": ["V +0.39"], "dipole_D": 0.87, "symmetry_number": 1}, "HCl": {"spin": "singlet", "reacting_bonds": ["H–Cl 1.28 Å, order 0.99"], "dipole_D": 1.26, "symmetry_number": 1}}, "reaction_enthalpy_at_298_K_kJ_mol": {"ωB97M-V": 4.7, "PW6B95-D3(BJ)": -1.8, "PBE0-D3(BJ)": -1.7, "r²SCAN-D4": 1.8, "CCSD(T)": -3.6, "range": "8.3 kJ/mol, of values near zero", "signs": "differ"}, "of_which_zero_point_kJ_mol": 1.8, "reaction_entropy_at_298_K_J_mol_K": 8.0, "ωB97M-V_reaction_free_energy_at_1_bar_kJ_mol": {"100 °C": 1.9, "200 °C": 1.3, "300 °C": 0.8, "400 °C": 0.2}, "paths": [{"whole_spin": "singlet", "tries": 192, "path": "The lowest found. A lower one may exist.", "stages": [{"saddle_between": "the reactants' complex and the products' complex, by descents in DFT", "imaginary_mode_cm-1": "668i", "enthalpy_over_the_free_reactants_at_298_K_kJ_mol": {"ωB97M-V": 74.2, "PW6B95-D3(BJ)": 61.4, "PBE0-D3(BJ)": 53.5, "r²SCAN-D4": 53.6, "CCSD(T)": 65.5, "range": "20.7 kJ/mol, 34% of their mean size", "signs": "agree"}, "of_which_zero_point_kJ_mol": -2.1, "entropy_at_298_K_J_mol_K": -136.3, "parting": ["V–Cl 2.37 Å, order 0.74", "H–I 1.76 Å, order 0.63"], "forming": ["V–I 2.80 Å, order 0.67", "H–Cl 1.69 Å, order 0.30"], "charge_on_the_first_reactants_atoms_e": -0.14, "structure_Å": "V 0.00 0.00 0.00; Cl 1.27 -0.35 1.96; Cl 1.42 -1.24 -1.04; Cl -0.48 1.37 -1.60; O -1.24 -0.86 0.20; I -0.76 2.12 1.66; H 0.36 1.00 2.43"}]}], "rates": {"°C": [100, 200, 300, 400], "log10_rate_constant_cm3_per_molecule_and_s": {"ωB97M-V": [-23.8, -21.5, -20.0, -18.8], "PW6B95-D3(BJ)": [-22.0, -20.1, -18.8, -17.8], "PBE0-D3(BJ)": [-20.9, -19.2, -18.1, -17.2], "r²SCAN-D4": [-20.9, -19.2, -18.1, -17.2], "CCSD(T)": [-22.6, -20.5, -19.2, -18.2], "range": [2.9, 2.3, 1.9, 1.6]}, "ωB97M-V_log10_chance_per_collision": [-14.2, -12.0, -10.5, -9.4], "ωB97M-V_limited_at_300_°C_by": "a saddle", "ωB97M-V_tunnelling_factor_at_the_highest_saddle": [1.3, 1.2, 1.1, 1.1]}, "run_times": ["search over shapes, conformers and spins, with the learned potential OrbMol-v2, 4 runs (2 to 5 atoms): 7 to 15 s each on 4 vCPUs (AMD EPYC, Intel Xeon).", "ωB97X-D3(BJ) relaxations and vibrations, and single points in four functionals, in PySCF, 2 runs (5 atoms): 162 to 311 s each on 8 vCPUs (AMD EPYC, Intel Xeon).", "ωB97X-D3(BJ) relaxations and vibrations, and single points in four functionals, in PySCF, 2 runs (2 atoms): 8 to 11 s each on 4 vCPUs (AMD EPYC).", "search for a reaction's path, with the learned potential OrbMol-v2, 2 runs (7 atoms): 164 to 202 s each on 16 vCPUs (AMD EPYC).", "ωB97X-D3(BJ) saddle search and vibrations, and single points in four functionals, in PySCF (7 atoms): 1,346 s on 8 vCPUs (AMD EPYC).", "CCSD(T) in a triple-zeta basis, and MP2 in that and a quadruple-zeta one, in PySCF (7 atoms): 2,148 s on 16 vCPUs (Intel Xeon).", "CCSD(T) in a triple-zeta basis, and MP2 in that and a quadruple-zeta one, in PySCF, 2 runs (5 atoms): 396 to 766 s each on 8 vCPUs (AMD EPYC).", "CCSD(T) in a triple-zeta basis, and MP2 in that and a quadruple-zeta one, in PySCF, 2 runs (2 atoms): 4 to 5 s each on 4 vCPUs (AMD EPYC)."]}